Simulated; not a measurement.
{"material": "P4/nmm ZrSiS(001) on I4/mmm Ba₂SnO₄(001)", "family": "metals on semiconductors and insulators", "design": {"substrate": "Ba2SnO4", "film": "ZrSiS", "fit": 1}, "method": "One abrupt interface between two stoichiometric slabs in vacuum, at 0 K, with the film strained to the substrate. Indices are on the axes of each space group's standard setting. Each crystal was relaxed beforehand in r²SCAN+rVV10 in VASP. The learned potential PET-MAD ranked its faces and endings, and with D3 chose the arrangement, and but for magnetic metals and some other magnets set the film's thinning and inner displacements and each slab's far face, which DFT holds as they are. r²SCAN+rVV10 in our DFT code (PAW, 480 eV, dipole correction) relaxed up to 6 Å on each side of the interface, and the same atoms of each slab alone, for up to three pairs of endings. The values are those of the pair with the highest work of separation less the cost of its two cuts, which is the potential's less what the bare slabs gain in DFT. Band edges are those of the unstrained bulk crystals in HSE06, plus any spin–orbit shift from r²SCAN in VASP, lined up by the atoms' potentials in each slab's middle, and followed to the interface along any field there.", "check_against_measurements": {"summary": "The barriers were compared with published measurements on 249 pairs, whatever face was measured and with a pair's two barriers related by its measured gap, and were 0.45 eV off for electrons and 0.53 for holes (root mean square), with the largest misses on wide gaps. Their differences between two substrates under one metal beat predicting none, though for electrons only narrowly without the gaps of over 5 eV, but those between two metals on one substrate didn't: they were 0.44 eV off against 0.38, though 70% of those measured at 0.2 eV or more had the right sign. The works were compared with those of 62 pairs, mostly from liquid drops on ceramics or glass and then raised by 28% (the median by which the solid metals' calculated surface energies exceed their liquids' measured surface tensions), and were 0.76 J/m² too high on average, most of all on nitrides, SiC and diamond, and their differences were worse than predicting none (1.04 against 0.54 J/m²). The dipole is unchecked. Where two metals' barriers were calculated to differ by 0.65 eV or more, the measured difference was typically a third of that, so a ranking of metals is the calculation's, and may not hold in real contacts. The 25 electron barriers that were calculated at 0.6 eV or less, with 1.5 eV or more for holes, were 0.5 eV too low on average. About a fifth of the library was added after this comparison: most of its magnets, ordered alloys and semimetals, every crystal of over 24 atoms, and those with Pr, Nd or a noble gas. Eleven electron barriers with those metals, seven of them Cr's, were then 0.77 eV off, or 0.43 without Cr on BN, which was 2.2 eV too low. Three more were stopped unfinished.", "properties": {"electron barrier": {"bar": "missed, with an error in a change of substrate of 0.63 eV, against a bar of 0.40 and 1.31 for predicting no change", "least_change_taken_as_resolved": "0.65 eV"}, "hole barrier": {"bar": "missed, with an error in a change of substrate of 0.80 eV, against a bar of 0.40 and 1.71 for predicting no change", "least_change_taken_as_resolved": "0.8 eV"}}, "failed": {"a barrier's change between two metals on one substrate": "an error of 0.44 eV, against a bar of 0.40 and 0.38 for predicting no change", "work of separation": "an error in a change of 1.04 J/m², against a bar of 0.45 and 0.54 for predicting no change"}}, "known_limit": "Against measurements of liquid metals on crystals with a gap, this method's works of separation did worse than predicting no change. They are those of ideal, clean faces, and can be many times the measured ones, above all on diamond, SiC and nitrides. Our DFT code often warns that a k-mesh, which is shifted off Γ, lacks the crystal's symmetry. For 107 bulk crystals with that warning, the HSE06 gaps were within 0.1 eV of VASP's. Its effect on the slabs is untested.", "warnings": ["Nothing tests how far the two crystals would react in time, or whether this interface could be grown. Other faces, endings or oxygen contents can give very different values."], "caution": "Some of these results are doubtful; see the notes after them.", "substrate": {"formula": "Ba2SnO4", "space_group": "I4/mmm", "lattice_lengths_A": [4.144, 4.144, 13.277], "face": "(001)", "cells_in_the_ending": 1, "outer_planes_before_relaxing": "BaO, SnO₂ at 2.1 Å", "on_the_relaxed_bare_face": "each element's outermost atom lies at a depth of 0.0 Å for O, 0.1 Å for Ba and 2.0 Å for Sn", "hse06_gap_eV": 4.42, "r2scan_rvv10_gap_without_spin_orbit_coupling_eV": 3.47, "spin_orbit_coupling_included": true, "bare_ionisation_energy_eV": 4.86, "bare_electron_affinity_eV": 0.44}, "film": {"formula": "ZrSiS", "space_group": "P4/nmm", "lattice_lengths_A": [3.544, 3.544, 8.116], "face": "(001)", "cells_in_the_ending": 1, "outer_planes_before_relaxing": "S, Zr at 0.9 Å", "on_the_relaxed_bare_face": "each element's outermost atom lies at a depth of 0.0 Å for S, 0.9 Å for Zr and 3.0 Å for Si", "note": "The lattice lengths are the unstrained crystal's, and the bare levels the strained film's.", "bare_work_function_eV": 4.92}, "fit": "5 cells of ZrSiS(001) on 4 of Ba₂SnO₄(001), with [2-10] along [010], in 68.7 Å² and 144 atoms; the film is strained by +4.6% and +4.6% in the plane and −2.6% along its normal", "values": {"electron_barrier_eV": 3.43, "hole_barrier_eV": 0.99, "work_of_separation_J_per_m2": 0.38, "shortest_distance_across_A": 3.25, "interface_dipole_eV": 1.05}, "standard_errors": {}, "definitions": {"electron_barrier_eV": "The substrate's conduction edge less the Fermi level.", "hole_barrier_eV": "The Fermi level less the substrate's valence edge.", "work_of_separation_J_per_m2": "The energy to part the interface into two relaxed slabs, with the film still strained.", "shortest_distance_across_A": "The shortest distance between an atom of the substrate and one of the film.", "interface_dipole_eV": "How far joining raises the film's levels against the substrate's, from where a common vacuum level puts them."}, "search": ["the learned potential PET-MAD, with D3's dispersion, relaxed 32 placings, and has a work of separation of 0.48 J/m² for this one", "Ba₂SnO₄ ends, before relaxing and in one cell of its face, in BaO, SnO₂ at 2.1 Å", "ZrSiS ends, before relaxing and in one cell of its face, in S, Zr at 0.9 Å"], "other_endings": [], "bonding": "shortest distance across 3.25 Å (S–Ba, the film's atom first); contacts within 1.17 times their covalent radii and 0.7 Å of both atoms' shortest: S–Ba 7.3 per nm² at 3.25–3.68 Å, Zr–Ba 1.5 per nm² at 4.11 Å", "structure": {"cell_A": [[8.288, 0.0, 0.0], [0.0, 8.288, 0.0], [0.0, 0.0, 48.0]], "symbols": "O Ba Sn O O Ba O O Ba Sn O O Ba O O Ba Sn O O Ba O O Ba Sn O O Ba O O Ba Sn O O Ba O O Ba Sn O O Ba O O Ba Sn O O Ba O O Ba Sn O O Ba O O Ba Sn O O Ba O O Ba Sn O O Ba O O Ba Sn O O Ba O O Ba Sn O O Ba O S Zr Si Si Zr S S Zr Si Si Zr S S Zr Si Si Zr S S Zr Si Si Zr S S Zr Si Si Zr S S Zr Si Si Zr S S Zr Si Si Zr S S Zr Si Si Zr S S Zr Si Si Zr S S Zr Si Si Zr S", "substrate_atoms": 84, "positions_from_the_learned_potential_A": [[8.28, 0.0, 6.84], [2.07, 2.07, 6.93], [8.28, 0.0, 8.88], [2.07, 0.0, 8.88], [8.29, 2.07, 8.88], [2.07, 2.07, 10.82], [8.29, 0.0, 10.95], [2.07, 2.07, 13.44], [0.0, 0.0, 13.57], [2.07, 2.07, 15.51], [0.0, 2.07, 15.51], [2.07, 0.0, 15.51], [4.14, 4.14, 17.46], [2.07, 2.07, 17.58], [0.0, 0.02, 20.06], [2.07, 2.07, 20.22], [8.28, 0.01, 22.14], [2.06, 0.0, 22.14], [0.01, 2.08, 22.14], [2.07, 2.08, 24.13], [4.21, 4.12, 24.17], [8.28, 4.15, 6.84], [2.07, 6.22, 6.93], [8.28, 4.14, 8.88], [2.07, 4.14, 8.88], [8.29, 6.22, 8.88], [2.07, 6.22, 10.82], [8.29, 4.15, 10.95], [2.07, 6.22, 13.44], [0.0, 4.14, 13.57], [2.07, 6.22, 15.51], [0.0, 6.22, 15.51], [2.07, 4.14, 15.51], [4.14, 8.29, 17.46], [2.07, 6.22, 17.58], [0.03, 4.14, 20.06], [2.07, 6.21, 20.22], [0.01, 4.15, 22.14], [2.09, 4.14, 22.15], [0.01, 6.23, 22.1], [2.07, 6.22, 24.13], [4.13, 8.22, 24.17], [4.14, 0.0, 6.84], [6.22, 2.07, 6.93], [4.14, 0.0, 8.88], [6.21, 0.0, 8.88], [4.14, 2.07, 8.88], [6.21, 2.07, 10.82], [4.14, 0.0, 10.95], [6.22, 2.07, 13.44], [4.14, 0.0, 13.57], [6.22, 2.07, 15.51], [4.14, 2.07, 15.51], [6.22, 0.0, 15.51], [8.29, 4.14, 17.46], [6.22, 2.07, 17.58], [4.13, 8.29, 20.06], [6.22, 2.07, 20.22], [4.14, 8.28, 22.14], [6.21, 0.01, 22.1], [4.14, 2.06, 22.14], [6.22, 2.08, 24.13], [0.01, 4.19, 24.17], [4.14, 4.15, 6.84], [6.22, 6.22, 6.93], [4.14, 4.14, 8.88], [6.21, 4.14, 8.88], [4.14, 6.22, 8.88], [6.21, 6.22, 10.82], [4.14, 4.15, 10.95], [6.22, 6.22, 13.44], [4.14, 4.14, 13.57], [6.22, 6.22, 15.51], [4.14, 6.22, 15.51], [6.22, 4.14, 15.51], [8.29, 8.29, 17.46], [6.22, 6.22, 17.58], [4.14, 4.12, 20.06], [6.22, 6.21, 20.21], [4.15, 4.13, 22.14], [6.23, 4.13, 22.09], [4.14, 6.2, 22.09], [6.21, 6.22, 24.07], [8.24, 0.02, 24.17], [3.65, 6.98, 41.16], [6.14, 6.16, 40.29], [5.31, 7.81, 38.16], [4.48, 5.32, 38.16], [3.65, 6.98, 36.03], [6.14, 6.15, 35.2], [3.65, 6.98, 33.27], [6.14, 6.16, 32.44], [5.31, 7.82, 30.31], [4.48, 5.33, 30.31], [3.65, 7.0, 28.18], [6.14, 6.16, 27.32], [5.31, 3.67, 41.16], [7.8, 2.84, 40.29], [6.97, 4.5, 38.16], [6.14, 2.01, 38.16], [5.31, 3.67, 36.03], [7.8, 2.84, 35.2], [5.31, 3.67, 33.27], [7.8, 2.84, 32.44], [6.96, 4.49, 30.3], [6.14, 2.01, 30.31], [5.3, 3.67, 28.18], [7.78, 2.81, 27.28], [0.34, 5.33, 41.16], [2.83, 4.5, 40.29], [1.99, 6.16, 38.16], [1.16, 3.67, 38.16], [0.34, 5.32, 36.03], [2.82, 4.5, 35.2], [0.34, 5.33, 33.27], [2.82, 4.5, 32.44], [1.99, 6.16, 30.31], [1.16, 3.67, 30.31], [0.34, 5.32, 28.18], [2.79, 4.51, 27.27], [1.99, 2.01, 41.16], [4.48, 1.18, 40.29], [3.65, 2.84, 38.16], [2.82, 0.35, 38.16], [2.0, 2.01, 36.03], [4.48, 1.18, 35.2], [1.99, 2.01, 33.27], [4.48, 1.18, 32.44], [3.65, 2.85, 30.31], [2.83, 0.36, 30.31], [2.0, 2.01, 28.21], [4.49, 1.22, 27.28], [6.97, 0.35, 41.16], [1.17, 7.81, 40.29], [0.34, 1.18, 38.16], [7.79, 6.98, 38.16], [6.97, 0.35, 36.03], [1.16, 7.81, 35.2], [6.97, 0.35, 33.27], [1.17, 7.81, 32.44], [0.34, 1.18, 30.31], [7.8, 6.99, 30.31], [6.98, 0.36, 28.18], [1.2, 7.8, 27.27]], "relaxed_positions_A": [[8.28, 0.0, 6.84], [2.07, 2.07, 6.93], [8.28, 0.0, 8.88], [2.07, 0.0, 8.88], [8.29, 2.07, 8.88], [2.07, 2.07, 10.82], [8.29, 0.0, 10.95], [2.07, 2.07, 13.44], [0.0, 0.0, 13.57], [2.07, 2.07, 15.51], [0.0, 2.07, 15.51], [2.07, 0.0, 15.51], [4.14, 4.14, 17.46], [2.07, 2.07, 17.58], [-0.0, 0.02, 20.08], [2.07, 2.07, 20.21], [8.28, 0.01, 22.15], [2.06, 0.01, 22.17], [0.01, 2.08, 22.17], [2.07, 2.08, 24.12], [4.2, 4.13, 24.19], [8.28, 4.15, 6.84], [2.07, 6.22, 6.93], [8.28, 4.14, 8.88], [2.07, 4.14, 8.88], [8.29, 6.22, 8.88], [2.07, 6.22, 10.82], [8.29, 4.15, 10.95], [2.07, 6.22, 13.44], [0.0, 4.14, 13.57], [2.07, 6.22, 15.51], [0.0, 6.22, 15.51], [2.07, 4.14, 15.51], [4.14, 8.29, 17.46], [2.07, 6.22, 17.58], [0.02, 4.14, 20.08], [2.07, 6.21, 20.21], [0.01, 4.15, 22.15], [2.08, 4.13, 22.18], [0.01, 6.22, 22.13], [2.07, 6.22, 24.11], [4.13, 8.23, 24.19], [4.14, 0.0, 6.84], [6.22, 2.07, 6.93], [4.14, 0.0, 8.88], [6.21, 0.0, 8.88], [4.14, 2.07, 8.88], [6.21, 2.07, 10.82], [4.14, 0.0, 10.95], [6.22, 2.07, 13.44], [4.14, 0.0, 13.57], [6.22, 2.07, 15.51], [4.14, 2.07, 15.51], [6.22, 0.0, 15.51], [8.29, 4.14, 17.46], [6.22, 2.07, 17.58], [4.13, 8.29, 20.08], [6.22, 2.07, 20.21], [4.13, 8.28, 22.15], [6.21, 0.01, 22.13], [4.13, 2.06, 22.17], [6.22, 2.07, 24.11], [0.01, 4.19, 24.19], [4.14, 4.15, 6.84], [6.22, 6.22, 6.93], [4.14, 4.14, 8.88], [6.21, 4.14, 8.88], [4.14, 6.22, 8.88], [6.21, 6.22, 10.82], [4.14, 4.15, 10.95], [6.22, 6.22, 13.44], [4.14, 4.14, 13.57], [6.22, 6.22, 15.51], [4.14, 6.22, 15.51], [6.22, 4.14, 15.51], [8.29, 8.29, 17.46], [6.22, 6.22, 17.58], [4.14, 4.12, 20.08], [6.22, 6.21, 20.2], [4.15, 4.13, 22.15], [6.23, 4.13, 22.13], [4.14, 6.2, 22.13], [6.21, 6.21, 24.06], [8.24, 0.01, 24.19], [3.66, 6.99, 41.2], [6.14, 6.16, 40.33], [5.31, 7.82, 38.2], [4.48, 5.33, 38.2], [3.66, 6.98, 36.07], [6.14, 6.16, 35.24], [3.65, 6.99, 33.3], [6.14, 6.16, 32.48], [5.32, 7.82, 30.32], [4.48, 5.33, 30.32], [3.65, 7.0, 28.19], [6.14, 6.16, 27.31], [5.31, 3.67, 41.2], [7.8, 2.84, 40.33], [6.97, 4.5, 38.2], [6.14, 2.01, 38.2], [5.31, 3.67, 36.07], [7.8, 2.84, 35.24], [5.31, 3.67, 33.3], [7.8, 2.84, 32.48], [6.97, 4.5, 30.32], [6.14, 2.02, 30.32], [5.3, 3.67, 28.19], [7.79, 2.8, 27.26], [0.34, 5.33, 41.2], [2.83, 4.5, 40.33], [2.0, 6.16, 38.2], [1.17, 3.67, 38.2], [0.34, 5.33, 36.07], [2.83, 4.5, 35.24], [0.34, 5.33, 33.3], [2.83, 4.5, 32.48], [2.0, 6.16, 30.32], [1.16, 3.67, 30.32], [0.35, 5.32, 28.19], [2.78, 4.51, 27.25], [2.0, 2.02, 41.2], [4.49, 1.19, 40.33], [3.66, 2.84, 38.2], [2.82, 0.36, 38.2], [2.0, 2.01, 36.07], [4.48, 1.18, 35.24], [2.0, 2.01, 33.3], [4.48, 1.19, 32.48], [3.66, 2.85, 30.32], [2.83, 0.36, 30.32], [2.0, 2.01, 28.22], [4.49, 1.24, 27.26], [6.97, 0.36, 41.2], [1.17, 7.82, 40.33], [0.34, 1.19, 38.2], [7.8, 6.99, 38.2], [6.97, 0.35, 36.07], [1.17, 7.81, 35.24], [6.97, 0.36, 33.3], [1.17, 7.82, 32.48], [0.34, 1.18, 30.32], [7.8, 6.98, 30.32], [6.98, 0.36, 28.19], [1.22, 7.81, 27.26]], "largest_force_eV_per_A": 0.017}, "notes_on_the_results": {"warnings": ["ZrSiS has few states at its Fermi level, which its faces, strain or doping can therefore move, and it's calculated without spin–orbit coupling."]}, "run_times": ["structure search with the learned potential PET-MAD and D3 (144 atoms): 228 s on 16 vCPUs (AMD EPYC).", "r²SCAN+rVV10 potentials and edges of a bulk crystal in our DFT code (7 atoms): 5 s on 16 vCPUs (AMD EPYC).", "HSE06 band edges of a bulk crystal in our DFT code (7 atoms): 8 s on 16 vCPUs (Intel Xeon).", "r²SCAN+rVV10 relaxation of a slab in our DFT code, 3 runs (60 to 144 atoms): 43 to 459 s each on 16 vCPUs (AMD EPYC, Intel Xeon).", "r²SCAN+rVV10 single point of a slab in our DFT code (144 atoms): 443 s on 60 vCPUs (AMD EPYC).", "r²SCAN+rVV10 single point of a slab in our DFT code, 2 runs (60 to 84 atoms): 124 to 182 s each on 16 vCPUs (Intel Xeon)."]}